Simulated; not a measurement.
{"material": "Fm-3m ZrC(100) on Pnma Ca₃AsN(100)", "family": "metals on semiconductors and insulators", "design": {"substrate": "Ca3AsN", "film": "ZrC", "fit": 1}, "method": "One abrupt interface between two stoichiometric slabs in vacuum, at 0 K, with the film strained to the substrate. Indices are on the axes of each space group's standard setting. Each crystal was relaxed beforehand in r²SCAN+rVV10 in VASP. The learned potential PET-MAD ranked its faces and endings, and with D3 chose the arrangement, and but for magnetic metals and some other magnets set the film's thinning and inner displacements and each slab's far face, which DFT holds as they are. r²SCAN+rVV10 in our DFT code (PAW, 480 eV, dipole correction) relaxed up to 6 Å on each side of the interface, and the same atoms of each slab alone, for up to three pairs of endings. The values are those of the pair with the highest work of separation less the cost of its two cuts, which is the potential's less what the bare slabs gain in DFT. Band edges are those of the unstrained bulk crystals in HSE06, plus any spin–orbit shift from r²SCAN in VASP, lined up by the atoms' potentials in each slab's middle, and followed to the interface along any field there.", "check_against_measurements": {"summary": "The barriers were compared with published measurements on 249 pairs, whatever face was measured and with a pair's two barriers related by its measured gap, and were 0.45 eV off for electrons and 0.53 for holes (root mean square), with the largest misses on wide gaps. Their differences between two substrates under one metal beat predicting none, though for electrons only narrowly without the gaps of over 5 eV, but those between two metals on one substrate didn't: they were 0.44 eV off against 0.38, though 70% of those measured at 0.2 eV or more had the right sign. The works were compared with those of 62 pairs, mostly from liquid drops on ceramics or glass and then raised by 28% (the median by which the solid metals' calculated surface energies exceed their liquids' measured surface tensions), and were 0.76 J/m² too high on average, most of all on nitrides, SiC and diamond, and their differences were worse than predicting none (1.04 against 0.54 J/m²). The dipole is unchecked. Where two metals' barriers were calculated to differ by 0.65 eV or more, the measured difference was typically a third of that, so a ranking of metals is the calculation's, and may not hold in real contacts. The 25 electron barriers that were calculated at 0.6 eV or less, with 1.5 eV or more for holes, were 0.5 eV too low on average. About a fifth of the library was added after this comparison: most of its magnets, ordered alloys and semimetals, every crystal of over 24 atoms, and those with Pr, Nd or a noble gas. Eleven electron barriers with those metals, seven of them Cr's, were then 0.77 eV off, or 0.43 without Cr on BN, which was 2.2 eV too low. Three more were stopped unfinished.", "properties": {"electron barrier": {"bar": "missed, with an error in a change of substrate of 0.63 eV, against a bar of 0.40 and 1.31 for predicting no change", "least_change_taken_as_resolved": "0.65 eV"}, "hole barrier": {"bar": "missed, with an error in a change of substrate of 0.80 eV, against a bar of 0.40 and 1.71 for predicting no change", "least_change_taken_as_resolved": "0.8 eV"}}, "failed": {"a barrier's change between two metals on one substrate": "an error of 0.44 eV, against a bar of 0.40 and 0.38 for predicting no change", "work of separation": "an error in a change of 1.04 J/m², against a bar of 0.45 and 0.54 for predicting no change"}}, "warnings": ["Nothing tests how far the two crystals would react in time, or whether this interface could be grown. Other faces, endings or oxygen contents can give very different values."], "caution": "Some of these results are doubtful; see the notes after them.", "substrate": {"formula": "Ca3AsN", "space_group": "Pnma", "lattice_lengths_A": [6.69, 9.496, 6.699], "face": "(100)", "cells_in_the_ending": 1, "outer_planes_before_relaxing": "Ca₂, Ca₂As₂N₂ at 1.5 Å, Ca₂ at 2.9 Å", "on_the_relaxed_bare_face": "each element's outermost atom lies at a depth of 0.0 Å for Ca, 1.1 Å for N and 1.3 Å for As", "hse06_gap_eV": 1.63, "r2scan_rvv10_gap_without_spin_orbit_coupling_eV": 1.2, "spin_orbit_coupling_included": true, "bare_ionisation_energy_eV": 2.23, "bare_electron_affinity_eV": 0.6}, "film": {"formula": "ZrC", "space_group": "Fm-3m", "lattice_lengths_A": [4.705, 4.705, 4.705], "face": "(100)", "cells_in_the_ending": 1, "outer_planes_before_relaxing": "ZrC, ZrC at 2.4 Å", "on_the_relaxed_bare_face": "each element's outermost atom lies at a depth of 0.0 Å for C and 0.1 Å for Zr", "note": "The lattice lengths are the unstrained crystal's, and the bare levels the strained film's.", "bare_work_function_eV": 3.97}, "fit": "6 cells of ZrC(100) on 1 of Ca₃AsN(100), with [011] along [001], in 63.6 Å² and 130 atoms; the film is strained by +0.7% and −4.9% in the plane and +0.9% along its normal", "values": {"electron_barrier_eV": 1.65, "hole_barrier_eV": -0.02, "work_of_separation_J_per_m2": 0.84, "shortest_distance_across_A": 2.62, "interface_dipole_eV": 1.72}, "standard_errors": {"electron_barrier_eV": 0.2, "hole_barrier_eV": 0.2, "interface_dipole_eV": 0.2}, "definitions": {"electron_barrier_eV": "The substrate's conduction edge less the Fermi level.", "hole_barrier_eV": "The Fermi level less the substrate's valence edge.", "work_of_separation_J_per_m2": "The energy to part the interface into two relaxed slabs, with the film still strained.", "shortest_distance_across_A": "The shortest distance between an atom of the substrate and one of the film.", "interface_dipole_eV": "How far joining raises the film's levels against the substrate's, from where a common vacuum level puts them.", "standard_errors": "Rough allowances for tied endings, a field in a slab, charge in r²SCAN's bands or a semimetal's gap on the k-mesh. They aren't statistical, and leave out the method's own error."}, "search": ["the learned potential PET-MAD, with D3's dispersion, relaxed 32 placings of 2 pairs of endings, and has a work of separation of 1.09 J/m² for this one", "Ca₃AsN ends, before relaxing and in one cell of its face, in Ca₂, Ca₂As₂N₂ at 1.5 Å, Ca₂ at 2.9 Å", "ZrC ends, before relaxing and in one cell of its face, in ZrC, ZrC at 2.4 Å"], "other_endings": ["in the same DFT with Ca₃AsN ending in Ca, Ca at 0.4 Å, Ca₂As₂N₂ at 1.9 Å (the cut goes through a plane of Ca₂, and leaves it partly filled, with Ca), which ranks 0.15 J/m² behind: electron barrier 1.62 eV, hole barrier 0.01 eV, dipole +1.75 eV and work of separation 0.76 J/m², with a bare ionisation energy of 2.24 eV for Ca₃AsN and C–Ca nearest across (its joined cell's furthest atom, of Ca, moved 1.06 Å; less sure, for charge in r²SCAN's own bands)"], "bonding": "shortest distance across 2.62 Å (C–Ca, the film's atom first); contacts within 1.17 times their covalent radii and 0.7 Å of both atoms' shortest: C–Ca 3.1 per nm² at 2.62–2.63 Å, Zr–Ca 11.0 per nm² at 3.21–3.72 Å", "structure": {"cell_A": [[6.699, 0.0, 0.0], [0.0, 9.496, 0.0], [0.0, 0.0, 48.0]], "symbols": "Ca Ca As Ca N N Ca As Ca Ca Ca Ca As Ca N N Ca As Ca Ca Ca Ca As Ca N N Ca As Ca Ca Ca Ca As Ca N N Ca As Ca Ca Ca Ca As Ca N N Ca As Ca Ca Ca Ca As Ca N N Ca As Ca Ca Ca Ca As Ca N N Ca As Ca Ca Zr C Zr C Zr C Zr C Zr C Zr C Zr C Zr C Zr C Zr C Zr C Zr C Zr C Zr C Zr C Zr C Zr C Zr C Zr C Zr C Zr C Zr C Zr C Zr C Zr C Zr C Zr C Zr C Zr C Zr C", "substrate_atoms": 70, "positions_from_the_learned_potential_A": [[1.33, 4.79, 6.88], [1.33, 9.46, 6.88], [0.2, 2.38, 8.18], [3.67, 7.12, 8.0], [3.22, 4.78, 8.04], [3.22, 9.46, 8.04], [3.41, 2.37, 8.08], [0.13, 7.13, 8.25], [5.29, 4.64, 9.39], [5.29, 0.1, 9.39], [1.94, 4.88, 10.0], [1.94, 9.36, 10.0], [3.4, 2.38, 11.3], [6.47, 7.12, 11.37], [6.69, 4.75, 11.38], [6.69, 9.49, 11.38], [0.19, 2.37, 11.37], [3.36, 7.12, 11.49], [4.82, 4.58, 12.82], [4.82, 0.17, 12.82], [1.48, 4.92, 13.22], [1.48, 9.33, 13.22], [6.69, 2.37, 14.61], [3.58, 7.12, 14.67], [3.35, 4.75, 14.7], [3.35, 0.0, 14.7], [3.12, 2.37, 14.73], [0.01, 7.12, 14.78], [5.22, 4.58, 16.17], [5.22, 0.17, 16.17], [1.87, 4.92, 16.57], [1.87, 9.33, 16.57], [3.36, 2.37, 17.96], [6.47, 7.12, 18.01], [0.0, 4.75, 18.04], [0.0, 0.0, 18.04], [0.23, 2.37, 18.07], [3.34, 7.12, 18.13], [4.82, 4.58, 19.51], [4.82, 0.17, 19.51], [1.48, 4.92, 19.91], [1.48, 9.33, 19.91], [6.69, 2.37, 21.3], [3.58, 7.12, 21.36], [3.35, 4.75, 21.39], [3.35, 0.0, 21.39], [3.12, 2.37, 21.42], [0.01, 7.12, 21.47], [5.22, 4.58, 22.86], [5.22, 0.17, 22.86], [1.87, 4.92, 23.26], [1.87, 9.33, 23.26], [3.38, 2.38, 24.45], [6.49, 7.12, 24.83], [0.01, 4.73, 24.7], [0.02, 0.02, 24.7], [0.27, 2.37, 24.68], [3.34, 7.12, 24.78], [4.76, 4.47, 26.14], [4.75, 0.29, 26.14], [1.48, 4.75, 26.69], [1.47, 9.47, 26.69], [6.66, 2.37, 27.73], [3.21, 7.12, 28.1], [3.46, 4.66, 28.08], [3.46, 0.07, 28.09], [2.81, 2.37, 28.73], [6.66, 7.11, 27.9], [5.46, 4.74, 29.14], [5.47, 9.48, 29.14], [3.71, 3.92, 41.04], [5.39, 2.34, 41.12], [5.39, 2.34, 38.72], [3.71, 3.92, 38.76], [3.71, 3.92, 36.38], [5.39, 2.34, 36.38], [5.38, 2.34, 34.04], [3.71, 3.92, 34.0], [3.69, 3.93, 31.77], [5.36, 2.34, 31.61], [3.71, 0.76, 41.04], [5.39, 8.67, 41.12], [5.39, 8.67, 38.72], [3.71, 0.76, 38.76], [3.71, 0.76, 36.38], [5.39, 8.67, 36.38], [5.4, 8.67, 34.03], [3.71, 0.76, 34.0], [3.69, 0.75, 31.77], [5.39, 8.69, 31.6], [3.71, 7.09, 41.04], [5.39, 5.5, 41.12], [5.39, 5.51, 38.72], [3.71, 7.09, 38.76], [3.71, 7.09, 36.38], [5.39, 5.5, 36.38], [5.4, 5.51, 34.03], [3.72, 7.09, 33.99], [3.7, 7.09, 31.76], [5.39, 5.49, 31.6], [0.36, 3.92, 41.04], [2.04, 2.34, 41.12], [2.04, 2.34, 38.72], [0.36, 3.92, 38.76], [0.36, 3.92, 36.38], [2.04, 2.34, 36.38], [2.04, 2.34, 34.06], [0.36, 3.92, 34.0], [0.38, 3.91, 31.77], [2.06, 2.34, 31.6], [0.36, 0.76, 41.04], [2.04, 8.67, 41.12], [2.04, 8.67, 38.72], [0.36, 0.76, 38.76], [0.36, 0.76, 36.38], [2.04, 8.67, 36.38], [2.03, 8.66, 34.04], [0.36, 0.76, 34.0], [0.38, 0.77, 31.77], [2.03, 8.67, 31.69], [0.36, 7.09, 41.04], [2.04, 5.5, 41.12], [2.04, 5.51, 38.72], [0.36, 7.09, 38.76], [0.36, 7.09, 36.38], [2.04, 5.5, 36.38], [2.03, 5.51, 34.04], [0.35, 7.09, 33.97], [0.38, 7.09, 31.62], [2.03, 5.51, 31.69]], "relaxed_positions_A": [[1.33, 4.79, 6.88], [1.33, 9.46, 6.88], [0.2, 2.38, 8.18], [3.67, 7.12, 8.0], [3.22, 4.78, 8.04], [3.22, 9.46, 8.04], [3.41, 2.37, 8.08], [0.13, 7.13, 8.25], [5.29, 4.64, 9.39], [5.29, 0.1, 9.39], [1.94, 4.88, 10.0], [1.94, 9.36, 10.0], [3.4, 2.38, 11.3], [6.47, 7.12, 11.37], [6.69, 4.75, 11.38], [6.69, 9.49, 11.38], [0.19, 2.37, 11.37], [3.36, 7.12, 11.49], [4.82, 4.58, 12.82], [4.82, 0.17, 12.82], [1.48, 4.92, 13.22], [1.48, 9.33, 13.22], [6.69, 2.37, 14.61], [3.58, 7.12, 14.67], [3.35, 4.75, 14.7], [3.35, 0.0, 14.7], [3.12, 2.37, 14.73], [0.01, 7.12, 14.78], [5.22, 4.58, 16.17], [5.22, 0.17, 16.17], [1.87, 4.92, 16.57], [1.87, 9.33, 16.57], [3.36, 2.37, 17.96], [6.47, 7.12, 18.01], [0.0, 4.75, 18.04], [0.0, 0.0, 18.04], [0.23, 2.37, 18.07], [3.34, 7.12, 18.13], [4.82, 4.58, 19.51], [4.82, 0.17, 19.51], [1.48, 4.92, 19.91], [1.48, 9.33, 19.91], [6.69, 2.37, 21.3], [3.58, 7.12, 21.36], [3.35, 4.75, 21.39], [3.35, 0.0, 21.39], [3.12, 2.37, 21.42], [0.01, 7.12, 21.47], [5.22, 4.58, 22.86], [5.22, 0.17, 22.86], [1.87, 4.92, 23.26], [1.87, 9.33, 23.26], [3.36, 2.37, 24.48], [6.5, 7.12, 24.83], [0.01, 4.73, 24.71], [0.01, 0.01, 24.71], [0.26, 2.37, 24.68], [3.33, 7.12, 24.8], [4.76, 4.48, 26.14], [4.76, 0.27, 26.14], [1.48, 4.76, 26.68], [1.48, 9.47, 26.68], [6.66, 2.37, 27.74], [3.21, 7.12, 28.11], [3.47, 4.67, 28.09], [3.47, 0.07, 28.09], [2.85, 2.37, 28.65], [6.69, 7.12, 27.95], [5.48, 4.75, 29.14], [5.48, 9.49, 29.14], [3.71, 3.92, 41.09], [5.39, 2.34, 41.18], [5.39, 2.34, 38.78], [3.71, 3.92, 38.82], [3.71, 3.92, 36.44], [5.39, 2.34, 36.44], [5.38, 2.34, 34.1], [3.71, 3.92, 34.06], [3.69, 3.93, 31.8], [5.37, 2.34, 31.66], [3.71, 0.76, 41.09], [5.39, 8.67, 41.18], [5.39, 8.67, 38.78], [3.71, 0.76, 38.82], [3.71, 0.76, 36.44], [5.39, 8.67, 36.44], [5.4, 8.67, 34.08], [3.71, 0.76, 34.06], [3.69, 0.75, 31.8], [5.39, 8.69, 31.65], [3.71, 7.09, 41.09], [5.39, 5.51, 41.18], [5.39, 5.51, 38.78], [3.71, 7.09, 38.82], [3.71, 7.09, 36.44], [5.39, 5.51, 36.44], [5.4, 5.51, 34.08], [3.72, 7.09, 34.04], [3.71, 7.09, 31.8], [5.39, 5.49, 31.65], [0.36, 3.92, 41.09], [2.04, 2.34, 41.18], [2.04, 2.34, 38.78], [0.36, 3.92, 38.82], [0.36, 3.92, 36.44], [2.04, 2.34, 36.44], [2.05, 2.34, 34.1], [0.36, 3.92, 34.05], [0.39, 3.91, 31.81], [2.05, 2.34, 31.67], [0.36, 0.76, 41.09], [2.04, 8.67, 41.18], [2.04, 8.67, 38.78], [0.36, 0.76, 38.82], [0.36, 0.76, 36.44], [2.04, 8.67, 36.44], [2.03, 8.67, 34.08], [0.36, 0.76, 34.05], [0.39, 0.77, 31.81], [2.03, 8.66, 31.74], [0.36, 7.09, 41.09], [2.04, 5.51, 41.18], [2.04, 5.51, 38.78], [0.36, 7.09, 38.82], [0.36, 7.09, 36.44], [2.04, 5.51, 36.44], [2.03, 5.51, 34.08], [0.35, 7.09, 34.04], [0.38, 7.09, 31.65], [2.03, 5.52, 31.74]], "largest_force_eV_per_A": 0.019}, "notes_on_the_results": {"known_limit": "Against measurements of liquid metals on crystals with a gap, this method's works of separation did worse than predicting no change. They are those of ideal, clean faces, and can be many times the measured ones, above all on diamond, SiC and nitrides. ", "warnings": ["The Fermi level has reached r²SCAN's own valence band, whose carriers hold it back, so the barriers are less sure. The edges are read just behind the relaxed atoms.", "A negative barrier's size isn't reliable, since the edges were corrected after the charge had settled, and the k-mesh misses the band's extremum. It means that there is little or no barrier, and that the other is about the gap."]}, "run_times": ["structure search with the learned potential PET-MAD and D3 (130 atoms): 133 s on 16 vCPUs (AMD EPYC).", "r²SCAN+rVV10 potentials and edges of a bulk crystal in our DFT code (20 atoms): 7 s on 16 vCPUs (AMD EPYC).", "HSE06 band edges of a bulk crystal in our DFT code (20 atoms): 8 s on 60 vCPUs (AMD EPYC).", "r²SCAN+rVV10 relaxation of a slab in our DFT code, 5 runs (60 to 130 atoms): 94 to 1,208 s each on 16 vCPUs (Intel Xeon).", "r²SCAN+rVV10 single point of a slab in our DFT code, 5 runs (60 to 130 atoms): 28 to 657 s each on 16 vCPUs (Intel Xeon)."]}